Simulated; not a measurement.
{"material": "Pna2₁ MgGeN₂(010) on P-4m2 InGaP₂(112) [zincblende (110)]", "family": "junctions of semiconductors and insulators", "design": {"substrate": "InGaP2", "film": "MgGeN2", "fit": 1}, "method": "One abrupt interface between two stoichiometric slabs in vacuum, at 0 K, with the film strained to the substrate. Indices are on the axes of each space group's standard setting. Each crystal was relaxed beforehand in r²SCAN+rVV10 in VASP. The learned potential PET-MAD ranked its faces and endings, and with D3 chose the arrangement, and but for magnetic metals and some other magnets set the film's thinning and inner displacements and each slab's far face, which DFT holds as they are. r²SCAN+rVV10 in our DFT code (PAW, 480 eV, dipole correction) relaxed up to 6 Å on each side of the interface, and the same atoms of each slab alone, for up to three pairs of endings. The values are those of the pair with the highest work of separation less the cost of its two cuts, which is the potential's less what the bare slabs gain in DFT. Band edges are those of the unstrained bulk crystals in HSE06, plus any spin–orbit shift from r²SCAN in VASP, lined up by the atoms' potentials in each slab's middle, and followed to the interface along any field there.", "check_against_measurements": {"summary": "The valence offsets were compared with published measurements on 103 pairs, whatever face was measured, and the conduction offsets on 40, many of them derived from measured gaps. They were 0.91 and 0.93 eV off (root mean square). Half of the valence offsets were within 0.38 eV, but 19 missed by over 1 eV, and the worst by 3.9 eV. Sorted afterwards, those with a face that is said to be made neutral by a partly filled plane, or with a warning of a field, did no better than predicting no change, and those with a gap of over 6 eV were about 1.2 eV off. The work and the dipole are unchecked. About a fifth of the library was added after this comparison: most of its magnets, ordered alloys and semimetals, every crystal of over 24 atoms, and those with Pr, Nd or a noble gas.", "properties": {"valence offset": {"bar": "missed, with a mean error in a change of 0.92 eV, against a bar of 0.35 and 1.76 for predicting no change", "least_change_taken_as_resolved": "0.95 eV"}, "conduction offset": {"bar": "missed, with a mean error in a change of 0.70 eV, against a bar of 0.35 and 1.42 for predicting no change", "least_change_taken_as_resolved": "0.95 eV"}}}, "warnings": ["InGaP₂ is a small ordered cell, which stands for a crystal whose mixed atoms are usually disordered. Its gap and band edges may differ from a random one's by a few tenths of an eV.", "Nothing tests how far the two crystals would react in time, or whether this interface could be grown. Other faces, endings or oxygen contents can give very different values."], "substrate": {"formula": "InGaP2", "space_group": "P-4m2", "lattice_lengths_A": [3.985, 3.985, 5.709], "face": "(112)", "cells_in_the_ending": 1, "outer_planes_before_relaxing": "InGaP₂, InGaP₂ at 2.1 Å", "on_the_relaxed_bare_face": "each element's outermost atom lies at a depth of 0.0 Å for P, 0.7 Å for In and 0.8 Å for Ga", "hse06_gap_eV": 1.78, "r2scan_rvv10_gap_without_spin_orbit_coupling_eV": 1.39, "spin_orbit_coupling_included": true, "bare_ionisation_energy_eV": 5.57, "bare_electron_affinity_eV": 3.79}, "film": {"formula": "MgGeN2", "space_group": "Pna2_1", "lattice_lengths_A": [5.491, 6.593, 5.162], "face": "(010)", "cells_in_the_ending": 1, "outer_planes_before_relaxing": "MgGeN₂, MgGeN₂ at 1.8 Å", "on_the_relaxed_bare_face": "each element's outermost atom lies at a depth of 0.0 Å for N, 0.2 Å for Mg and 0.4 Å for Ge", "note": "The lattice lengths are the unstrained crystal's, and the bare levels the strained film's.", "hse06_gap_eV": 4.17, "r2scan_rvv10_gap_without_spin_orbit_coupling_eV": 3.33, "spin_orbit_coupling_included": true, "bare_ionisation_energy_eV": 6.63, "bare_electron_affinity_eV": 2.47}, "fit": "3 cells of MgGeN₂(010) on 2 of InGaP₂(112), with [100] along [1-10], in 90.4 Å² and 232 atoms; the film is strained by +3.6% and +2.6% in the plane and −1.9% along its normal", "values": {"valence_offset_eV": -1.73, "conduction_offset_eV": 0.65, "work_of_separation_J_per_m2": 1.41, "shortest_distance_across_A": 1.72, "interface_dipole_eV": -0.67, "alignment": "straddling (type I), with the lower conduction edge in InGaP₂ and the higher valence edge in InGaP₂"}, "standard_errors": {}, "definitions": {"valence_offset_eV": "The film's valence edge less the substrate's.", "conduction_offset_eV": "The film's conduction edge less the substrate's.", "work_of_separation_J_per_m2": "The energy to part the interface into two relaxed slabs, with the film still strained.", "shortest_distance_across_A": "The shortest distance between an atom of the substrate and one of the film.", "interface_dipole_eV": "How far joining raises the film's levels against the substrate's, from where a common vacuum level puts them."}, "search": ["the learned potential PET-MAD, with D3's dispersion, relaxed 64 placings of 2 pairs of endings, and has a work of separation of 1.39 J/m² for this one", "InGaP₂ ends, before relaxing and in one cell of its face, in InGaP₂, InGaP₂ at 2.1 Å", "MgGeN₂ ends, before relaxing and in one cell of its face, in MgGeN₂, MgGeN₂ at 1.8 Å", "InGaP₂'s indices are on its ordered cell's axes, and its (112) is the (110) face of its parent zincblende"], "other_endings": ["in the same DFT with MgGeN₂ ending in another arrangement of the same planes, which ranks 0.30 J/m² behind: valence offset −1.86 eV, conduction offset +0.52 eV, dipole −0.83 eV and work of separation 1.19 J/m², with a bare ionisation energy of 6.60 eV for MgGeN₂ and N–P nearest across (its joined cell's furthest atom, of In, moved 0.92 Å)"], "bonding": "shortest distance across 1.72 Å (N–P, the film's atom first); contacts within 1.17 times their covalent radii and 0.7 Å of both atoms' shortest: N–P 3.3 per nm² at 1.72–1.79 Å, N–Ga 1.1 per nm² at 2.05 Å, N–In 1.1 per nm² at 2.23 Å, Ge–Ga 2.2 per nm² at 2.40–2.53 Å, Mg–P 1.1 per nm² at 2.43 Å, Ge–In 1.1 per nm² at 2.57 Å", "structure": {"cell_A": [[5.635, 0.0, 0.0], [0.0, 16.044, 0.0], [0.0, 0.0, 53.76]], "symbols": "P In Ga P P In Ga P P In Ga P P In Ga P P In Ga P P In Ga P P In Ga P P In Ga P P In Ga P P In Ga P P In Ga P P In Ga P P In Ga P P In Ga P P In Ga P P In Ga P P In Ga P P In Ga P P In Ga P P In Ga P P In Ga P P In Ga P N Ge Mg N N Mg Ge N N Ge Mg N N Mg Ge N N Ge Mg N N Mg Ge N N Ge Mg N N Mg Ge N N Ge Mg N N Mg Ge N N Ge Mg N N Mg Ge N N Ge Mg N N Mg Ge N N Ge Mg N N Mg Ge N N Ge Mg N N Mg Ge N N Ge Mg N N Mg Ge N N Ge Mg N N Mg Ge N N Ge Mg N N Mg Ge N N Ge Mg N N Mg Ge N N Ge Mg N N Mg Ge N N Ge Mg N N Mg Ge N N Ge Mg N N Mg Ge N N Ge Mg N N Mg Ge N N Ge Mg N N Mg Ge N", "substrate_atoms": 88, "positions_from_the_learned_potential_A": [[4.18, 1.66, 6.91], [5.26, 3.82, 7.57], [5.23, 7.75, 7.64], [3.95, 5.89, 7.07], [1.4, 7.71, 9.13], [2.82, 1.78, 9.09], [2.81, 5.79, 9.16], [1.41, 3.87, 9.31], [4.22, 5.73, 11.11], [5.62, 7.84, 11.24], [5.62, 3.8, 11.23], [4.18, 1.89, 11.26], [1.41, 3.74, 13.13], [2.82, 5.83, 13.21], [2.82, 1.82, 13.21], [1.41, 7.92, 13.3], [4.23, 1.76, 15.13], [-0.0, 3.85, 15.22], [-0.0, 7.86, 15.22], [4.23, 5.95, 15.3], [1.41, 7.8, 17.14], [2.82, 1.87, 17.22], [2.82, 5.89, 17.22], [1.41, 3.97, 17.31], [4.23, 5.83, 19.14], [-0.0, 7.92, 19.23], [-0.0, 3.91, 19.23], [4.23, 1.99, 19.31], [1.41, 3.85, 21.15], [2.82, 5.94, 21.23], [2.82, 1.93, 21.23], [1.41, 0.01, 21.32], [4.19, 1.85, 23.23], [0.01, 3.93, 23.28], [5.58, 7.93, 23.14], [4.21, 6.0, 23.39], [1.46, 7.92, 24.91], [2.82, 1.97, 25.39], [2.79, 6.07, 25.36], [1.43, 4.09, 25.42], [3.93, 6.25, 27.48], [5.56, 15.76, 27.32], [0.61, 3.67, 27.57], [4.3, 2.04, 27.5], [4.18, 9.68, 6.91], [5.26, 11.84, 7.57], [5.23, 15.77, 7.64], [3.95, 13.91, 7.07], [1.4, 15.73, 9.13], [2.82, 9.8, 9.09], [2.81, 13.81, 9.16], [1.41, 11.9, 9.31], [4.22, 13.75, 11.11], [5.62, 15.86, 11.24], [5.62, 11.82, 11.23], [4.18, 9.91, 11.26], [1.41, 11.76, 13.13], [2.82, 13.86, 13.21], [2.82, 9.84, 13.21], [1.41, 15.95, 13.3], [4.23, 9.78, 15.13], [-0.0, 11.88, 15.22], [-0.0, 15.89, 15.22], [4.23, 13.97, 15.3], [1.41, 15.83, 17.14], [2.82, 9.9, 17.22], [2.82, 13.91, 17.22], [1.41, 11.99, 17.31], [4.23, 13.85, 19.14], [-0.0, 15.94, 19.23], [-0.0, 11.93, 19.23], [4.23, 10.01, 19.31], [1.41, 11.87, 21.15], [2.82, 13.96, 21.23], [2.82, 9.95, 21.23], [1.41, 8.03, 21.32], [4.23, 9.86, 23.07], [5.57, 11.97, 23.15], [0.0, 16.01, 23.25], [4.23, 14.1, 23.37], [1.36, 15.91, 25.24], [2.9, 9.96, 25.19], [2.76, 13.99, 25.24], [1.49, 12.06, 25.09], [4.02, 13.54, 27.27], [0.13, 7.92, 26.94], [0.14, 12.0, 26.94], [4.53, 10.08, 27.04], [0.54, 7.49, 46.85], [4.63, 6.81, 46.43], [0.54, 9.49, 46.68], [4.34, 5.04, 46.59], [3.54, 7.69, 45.26], [1.64, 6.91, 45.21], [3.51, 9.58, 45.14], [1.71, 4.76, 45.04], [4.52, 4.76, 43.63], [0.7, 9.56, 43.53], [4.43, 6.92, 43.47], [0.76, 7.67, 43.42], [1.45, 5.0, 42.02], [3.41, 9.59, 41.92], [1.52, 6.89, 41.91], [3.33, 7.44, 41.8], [0.51, 7.44, 40.4], [4.33, 6.89, 40.3], [0.6, 9.59, 40.28], [4.26, 5.0, 40.19], [3.56, 7.67, 38.79], [1.61, 6.91, 38.69], [3.51, 9.55, 38.67], [1.71, 4.75, 38.56], [4.53, 4.75, 37.18], [0.7, 9.55, 37.07], [4.42, 6.91, 37.05], [0.74, 7.67, 36.95], [1.45, 5.0, 35.55], [3.41, 9.59, 35.46], [1.52, 6.89, 35.44], [3.33, 7.44, 35.34], [0.51, 7.44, 33.94], [4.33, 6.89, 33.83], [0.6, 9.59, 33.82], [4.27, 5.0, 33.73], [3.58, 7.68, 32.33], [1.63, 6.95, 32.24], [3.52, 9.57, 32.22], [1.71, 4.8, 32.1], [4.52, 4.76, 30.76], [0.73, 9.57, 30.63], [4.45, 6.89, 30.61], [0.77, 7.65, 30.5], [1.33, 4.89, 29.04], [3.39, 9.4, 29.07], [1.43, 6.88, 28.92], [3.29, 7.19, 28.84], [0.54, 12.84, 46.85], [4.63, 12.16, 46.43], [0.54, 14.83, 46.68], [4.34, 10.39, 46.59], [3.54, 13.04, 45.26], [1.64, 12.25, 45.21], [3.51, 14.93, 45.14], [1.71, 10.11, 45.04], [4.52, 10.11, 43.63], [0.7, 14.9, 43.53], [4.43, 12.27, 43.47], [0.76, 13.02, 43.42], [1.45, 10.35, 42.02], [3.41, 14.94, 41.92], [1.52, 12.23, 41.91], [3.33, 12.79, 41.8], [0.51, 12.79, 40.4], [4.33, 12.23, 40.3], [0.6, 14.94, 40.28], [4.26, 10.35, 40.19], [3.56, 13.02, 38.79], [1.61, 12.26, 38.69], [3.51, 14.9, 38.67], [1.71, 10.1, 38.56], [4.53, 10.1, 37.18], [0.7, 14.9, 37.07], [4.42, 12.26, 37.05], [0.74, 13.02, 36.95], [1.45, 10.35, 35.55], [3.41, 14.94, 35.46], [1.52, 12.23, 35.44], [3.33, 12.79, 35.34], [0.51, 12.79, 33.94], [4.33, 12.23, 33.83], [0.6, 14.94, 33.82], [4.28, 10.36, 33.72], [3.57, 13.01, 32.29], [1.59, 12.25, 32.18], [3.49, 14.89, 32.22], [1.71, 10.09, 32.16], [4.54, 10.09, 30.71], [0.63, 14.94, 30.58], [4.41, 12.25, 30.46], [0.74, 13.07, 30.41], [1.66, 10.41, 29.31], [3.2, 15.09, 29.19], [1.51, 12.19, 28.9], [3.28, 13.06, 28.75], [0.54, 2.14, 46.85], [4.63, 1.46, 46.43], [0.54, 4.14, 46.68], [4.34, 15.74, 46.59], [3.54, 2.35, 45.26], [1.64, 1.56, 45.21], [3.51, 4.23, 45.14], [1.71, 15.46, 45.04], [4.52, 15.46, 43.63], [0.7, 4.21, 43.53], [4.43, 1.57, 43.47], [0.76, 2.32, 43.42], [1.45, 15.7, 42.02], [3.41, 4.24, 41.92], [1.52, 1.54, 41.91], [3.33, 2.09, 41.8], [0.51, 2.09, 40.4], [4.33, 1.54, 40.3], [0.6, 4.24, 40.28], [4.26, 15.7, 40.19], [3.56, 2.32, 38.79], [1.61, 1.56, 38.69], [3.51, 4.21, 38.67], [1.71, 15.45, 38.56], [4.53, 15.45, 37.18], [0.7, 4.21, 37.07], [4.42, 1.56, 37.05], [0.74, 2.32, 36.95], [1.45, 15.7, 35.55], [3.41, 4.24, 35.46], [1.52, 1.54, 35.44], [3.33, 2.09, 35.34], [0.51, 2.09, 33.94], [4.33, 1.54, 33.83], [0.6, 4.24, 33.82], [4.26, 15.69, 33.7], [3.57, 2.34, 32.35], [1.64, 1.55, 32.25], [3.5, 4.22, 32.24], [1.69, 15.46, 32.05], [4.49, 15.52, 30.73], [0.67, 4.21, 30.66], [4.5, 1.6, 30.67], [0.8, 2.35, 30.56], [1.33, 15.88, 29.04], [3.41, 4.32, 29.07], [1.57, 1.78, 28.95], [3.45, 2.15, 28.98]], "relaxed_positions_A": [[4.18, 1.66, 6.91], [5.26, 3.82, 7.57], [5.23, 7.75, 7.64], [3.95, 5.89, 7.07], [1.4, 7.71, 9.13], [2.82, 1.78, 9.09], [2.81, 5.79, 9.16], [1.41, 3.87, 9.31], [4.22, 5.73, 11.11], [5.62, 7.84, 11.24], [5.62, 3.8, 11.23], [4.18, 1.89, 11.26], [1.41, 3.74, 13.13], [2.82, 5.83, 13.21], [2.82, 1.82, 13.21], [1.41, 7.92, 13.3], [4.23, 1.76, 15.13], [0.0, 3.85, 15.22], [0.0, 7.86, 15.22], [4.23, 5.95, 15.3], [1.41, 7.8, 17.14], [2.82, 1.87, 17.22], [2.82, 5.89, 17.22], [1.41, 3.97, 17.31], [4.23, 5.83, 19.14], [0.0, 7.92, 19.23], [0.0, 3.91, 19.23], [4.23, 1.99, 19.31], [1.41, 3.85, 21.15], [2.82, 5.94, 21.23], [2.82, 1.93, 21.23], [1.41, 0.01, 21.32], [4.18, 1.85, 23.23], [0.0, 3.94, 23.29], [5.58, 7.94, 23.15], [4.21, 6.01, 23.39], [1.46, 7.93, 24.91], [2.82, 1.97, 25.4], [2.79, 6.08, 25.36], [1.43, 4.1, 25.42], [3.93, 6.25, 27.48], [5.57, 15.75, 27.33], [0.61, 3.66, 27.58], [4.31, 2.04, 27.54], [4.18, 9.68, 6.91], [5.26, 11.84, 7.57], [5.23, 15.77, 7.64], [3.95, 13.91, 7.07], [1.4, 15.73, 9.13], [2.82, 9.8, 9.09], [2.81, 13.81, 9.16], [1.41, 11.9, 9.31], [4.22, 13.75, 11.11], [5.62, 15.86, 11.24], [5.62, 11.82, 11.23], [4.18, 9.91, 11.26], [1.41, 11.76, 13.13], [2.82, 13.86, 13.21], [2.82, 9.84, 13.21], [1.41, 15.95, 13.3], [4.23, 9.78, 15.13], [0.0, 11.88, 15.22], [0.0, 15.89, 15.22], [4.23, 13.97, 15.3], [1.41, 15.83, 17.14], [2.82, 9.9, 17.22], [2.82, 13.91, 17.22], [1.41, 11.99, 17.31], [4.23, 13.85, 19.14], [0.0, 15.94, 19.23], [0.0, 11.93, 19.23], [4.23, 10.01, 19.31], [1.41, 11.87, 21.15], [2.82, 13.96, 21.23], [2.82, 9.95, 21.23], [1.41, 8.03, 21.32], [4.23, 9.87, 23.08], [5.58, 11.97, 23.15], [-0.01, 16.0, 23.25], [4.23, 14.1, 23.36], [1.34, 15.91, 25.23], [2.91, 9.96, 25.21], [2.77, 14.0, 25.25], [1.51, 12.06, 25.08], [4.03, 13.54, 27.28], [0.14, 7.9, 26.97], [0.17, 12.02, 26.95], [4.56, 10.07, 27.06], [0.55, 7.5, 46.87], [4.64, 6.81, 46.46], [0.55, 9.49, 46.71], [4.34, 5.05, 46.61], [3.55, 7.7, 45.28], [1.65, 6.91, 45.23], [3.51, 9.59, 45.17], [1.71, 4.77, 45.06], [4.53, 4.77, 43.65], [0.7, 9.56, 43.55], [4.44, 6.92, 43.49], [0.76, 7.68, 43.44], [1.45, 5.01, 42.04], [3.42, 9.6, 41.95], [1.52, 6.89, 41.93], [3.33, 7.44, 41.82], [0.51, 7.44, 40.42], [4.34, 6.89, 40.32], [0.6, 9.59, 40.3], [4.27, 5.01, 40.21], [3.57, 7.67, 38.81], [1.61, 6.92, 38.71], [3.52, 9.56, 38.7], [1.72, 4.76, 38.59], [4.53, 4.76, 37.2], [0.7, 9.56, 37.09], [4.43, 6.92, 37.08], [0.75, 7.67, 36.97], [1.45, 5.01, 35.58], [3.42, 9.6, 35.48], [1.52, 6.89, 35.46], [3.33, 7.44, 35.36], [0.51, 7.44, 33.96], [4.34, 6.89, 33.86], [0.6, 9.59, 33.84], [4.28, 5.0, 33.75], [3.59, 7.68, 32.35], [1.63, 6.95, 32.26], [3.52, 9.58, 32.25], [1.71, 4.81, 32.12], [4.51, 4.77, 30.78], [0.73, 9.57, 30.65], [4.46, 6.9, 30.63], [0.77, 7.66, 30.53], [1.32, 4.89, 29.05], [3.4, 9.41, 29.09], [1.43, 6.89, 28.94], [3.3, 7.19, 28.86], [0.55, 12.84, 46.87], [4.64, 12.16, 46.46], [0.55, 14.84, 46.71], [4.34, 10.4, 46.61], [3.55, 13.05, 45.28], [1.65, 12.26, 45.23], [3.51, 14.93, 45.17], [1.71, 10.11, 45.06], [4.53, 10.12, 43.65], [0.7, 14.91, 43.55], [4.44, 12.27, 43.49], [0.76, 13.02, 43.44], [1.45, 10.35, 42.04], [3.42, 14.94, 41.95], [1.52, 12.24, 41.93], [3.33, 12.79, 41.82], [0.51, 12.79, 40.42], [4.34, 12.24, 40.32], [0.6, 14.94, 40.3], [4.27, 10.35, 40.21], [3.57, 13.02, 38.81], [1.61, 12.26, 38.71], [3.52, 14.91, 38.7], [1.72, 10.11, 38.59], [4.53, 10.11, 37.2], [0.7, 14.91, 37.09], [4.43, 12.26, 37.08], [0.75, 13.02, 36.97], [1.45, 10.35, 35.58], [3.42, 14.94, 35.48], [1.52, 12.24, 35.46], [3.33, 12.79, 35.36], [0.51, 12.79, 33.96], [4.34, 12.24, 33.86], [0.6, 14.94, 33.84], [4.29, 10.36, 33.75], [3.58, 13.01, 32.31], [1.59, 12.25, 32.19], [3.5, 14.89, 32.24], [1.72, 10.1, 32.19], [4.55, 10.1, 30.74], [0.64, 14.94, 30.59], [4.41, 12.25, 30.47], [0.74, 13.08, 30.43], [1.68, 10.4, 29.34], [3.21, 15.1, 29.2], [1.52, 12.19, 28.92], [3.28, 13.08, 28.77], [0.55, 2.15, 46.87], [4.64, 1.47, 46.46], [0.55, 4.14, 46.71], [4.34, 15.74, 46.61], [3.55, 2.35, 45.28], [1.65, 1.56, 45.23], [3.51, 4.24, 45.17], [1.71, 15.46, 45.06], [4.53, 15.46, 43.65], [0.7, 4.21, 43.55], [4.44, 1.58, 43.49], [0.76, 2.33, 43.44], [1.45, 15.7, 42.04], [3.42, 4.25, 41.95], [1.52, 1.54, 41.93], [3.33, 2.1, 41.82], [0.51, 2.1, 40.42], [4.34, 1.54, 40.32], [0.6, 4.25, 40.3], [4.27, 15.7, 40.21], [3.57, 2.33, 38.81], [1.61, 1.57, 38.71], [3.52, 4.21, 38.7], [1.72, 15.45, 38.59], [4.53, 15.45, 37.2], [0.7, 4.21, 37.09], [4.43, 1.57, 37.08], [0.75, 2.33, 36.97], [1.45, 15.7, 35.58], [3.42, 4.25, 35.48], [1.52, 1.54, 35.46], [3.33, 2.1, 35.36], [0.51, 2.1, 33.96], [4.34, 1.54, 33.86], [0.6, 4.25, 33.84], [4.27, 15.69, 33.73], [3.57, 2.34, 32.37], [1.64, 1.56, 32.27], [3.5, 4.22, 32.26], [1.7, 15.47, 32.07], [4.49, 15.53, 30.75], [0.66, 4.21, 30.68], [4.51, 1.61, 30.69], [0.8, 2.35, 30.58], [1.34, 15.89, 29.06], [3.4, 4.34, 29.08], [1.58, 1.78, 28.97], [3.45, 2.19, 29.02]], "largest_force_eV_per_A": 0.03}, "run_times": ["structure search with the learned potential PET-MAD and D3 (232 atoms): 843 s on 16 vCPUs (AMD EPYC).", "r²SCAN+rVV10 potentials and edges of a bulk crystal in our DFT code, 2 runs (4 to 16 atoms): 5 to 9 s each on 16 vCPUs (AMD EPYC).", "HSE06 band edges of a bulk crystal in our DFT code, 2 runs (4 to 16 atoms): 8 to 14 s each on 16 vCPUs (AMD EPYC).", "r²SCAN+rVV10 relaxation of a slab in our DFT code, 5 runs (88 to 232 atoms): 113 to 2,828 s each on 16 vCPUs (AMD EPYC, Intel Xeon).", "r²SCAN+rVV10 single point of a slab in our DFT code, 5 runs (88 to 232 atoms): 65 to 376 s each on 16 vCPUs (AMD EPYC, Intel Xeon)."]}